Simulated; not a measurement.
{"property": "nucleation of a metal on a surface: a small cluster, flat against heaped", "metal": "Mn", "atoms": 4, "substrate": "monolayer MoSe₂", "series": ["Mn clusters on monolayer MoSe₂, by the number of atoms", "Clusters of 4 atoms on monolayer MoSe₂, by the metal", "Clusters of 4 Mn atoms, by the substrate"], "slab": "It's one free-standing layer. Its cell has 48 atoms.", "method": "Plane-wave PAW DFT, with a dipole correction, a 2×2 k-mesh and 0.03 eV of Gaussian smearing, from which the energies are extrapolated to none. r²SCAN+rVV10 (cutoff 510 eV) chose the structures. PBEsol (420 eV) and rev-vdW-DF2 (420 eV) relaxed those again wherever they give a value, with no wider search. Each of these has its own lattice constant. HSE06+D3(BJ) (420 eV) gives single points on r²SCAN+rVV10's structures. In the DFT code each final energy had a search for lower electronic states with collinear spins, which doesn't try every magnetic order. There is no spin–orbit, zero-point or thermal term, and no vibrations were calculated. The free atom is in each method's lowest state, which needn't be the real atom's.", "search": "The learned potentials PET-MAD-S v1.6.0 and PET-OMat-S v1.0.0 (with D3) and a third one relaxed 450 random, grown and altered starts, and any that split or came within 4.3 Å of its periodic image was dropped. r²SCAN+rVV10 at 450 eV on a 1×1 k-mesh shifted off Γ began to relax 18 of their low structures, and went on with 8, of which 3 had the full settings. A potential also chose some of the relaxations' steps, but every structure here ends on DFT's own forces (at most 0.06 eV/Å, or 0.08 in the other relaxed methods).", "definitions": "A cluster is heaped if an atom sits on top of others, or stands over 1.2 Å above one and clearly further from the slab, so an upright one counts. Any other is called flat, and can be tilted, puckered or even three-dimensional. Either may be a saddle. One under which a bond of the slab has parted counts apart, as reacted. Reactions, alloying and defects weren't searched for. But for their difference, the energies are of the lower of flat and heaped, and a positive binding is a gain.", "known_errors": "This method missed our own marks against measurements. In r²SCAN+rVV10, dimers' binding on metals had a median error of 47% (0.09 eV; always guessing the measured median gives 34%), too strong in 6 of 14, with the right sign in 10 of 11 changes over 0.1 eV. Lone atoms' binding, nearly all on metals, had a median error of 26% (0.53 eV; always guessing the measured median gives 15%), too strong in 21 of 26, with the right sign in 48 of 62 changes over 0.1 eV. Whether the flat cluster of six is the lower gave the observed wetting in 50 of 59 pairs, and wrongly said 'wets' in 9 and 'does not wet' in 0, while guessing that metals alone are wetted gets 50. No nitride, silica or passivated face was among these. A search of twice the effort from another seed, on 25 random pairs of this sort, ended over 0.1 eV lower for 8 of 129 structures and as much higher for 1 (by at most 1.2 eV, or 11% of that one's binding against free atoms). It found 6 forms that the first hadn't, and missed 3. With a denser mesh (and a metal one layer thicker) or a wider sheet, the binding per atom of 12 clusters of four against free atoms moved by at most 0.09 eV (2%). Heaped less flat moved by at most 0.11 eV (10% of its mean size), but for one case whose new search missed the lowest heap, by 2.0 eV.", "doubts": ["Some of these results are doubtful; see the notes after them."], "energies_eV": {"heaped less flat, for the whole cluster (positive if flat is lower)": {"r²SCAN+rVV10": -0.16, "PBEsol": -0.5, "rev-vdW-DF2": -0.39, "HSE06+D3(BJ)": -0.13}, "binding per atom, against lone adatoms": {"r²SCAN+rVV10": 0.72, "HSE06+D3(BJ)": 0.56}, "binding of the last atom, against a lone adatom": {"r²SCAN+rVV10": 1.11}, "binding per atom, against free atoms": {"r²SCAN+rVV10": 1.6, "PBEsol": 2.08, "rev-vdW-DF2": 1.65, "HSE06+D3(BJ)": 1.35}, "binding against two clusters, of 2 and 2 atoms": {"r²SCAN+rVV10": 1.64, "PBEsol": 2.39, "rev-vdW-DF2": 2.1, "HSE06+D3(BJ)": 1.25}}, "agreement_on_the_sign": {"heaped less flat, for the whole cluster (positive if flat is lower)": "all 4 methods agree", "binding per atom, against lone adatoms": "all 4 methods agree"}, "structures_in_r²SCAN+rVV10": {"surface_cell_ang": [[13.22, 0.0], [6.61, 11.44]], "flat": {"shape": "planar", "raised_atoms": 0, "distances_between_neighbours_ang": [2.71, 2.71, 2.74, 2.74, 2.74], "each_atom's_nearest_in_the_slab_ang": ["Se 2.64, Se 2.94", "Se 2.64, Se 2.94", "Se 2.70, Se 2.71", "Se 2.58, Se 2.59, Se 2.59"], "heights_over_the_clean_slab's_highest_atom_but_H_ang": [2.22, 2.22, 2.13, 1.75], "largest_move_of_a_slab_atom_but_H_ang": 0.05, "atoms'_Hirshfeld_moments_muB": [-4.6, -4.6, 4.8, -4.3], "moment_of_the_cell_muB": -8.0, "highest_filled_and_lowest_empty_level_on_the_mesh_from_the_vacuum_eV": [-3.78, -3.63], "binding_within_the_cluster_lifted_off_and_frozen_eV": 3.37, "binding_of_that_frozen_cluster_to_the_slab_eV": 2.86, "distance_to_its_periodic_image_ang": 9.5, "atoms_from_its_middle_ang": ["Mn 0.69 1.18 0.14", "Mn -0.68 -1.19 0.14", "Mn -2.03 1.17 0.05", "Mn 2.02 -1.17 -0.33"], "nearest_slab_atoms_ang": ["Se 0.38 -0.22 -2.08", "Se 2.05 -3.11 -2.04", "Se 3.72 -0.22 -2.04", "Se -2.92 -0.24 -2.08", "Se -1.25 2.65 -2.08", "Se -1.25 -3.06 -2.05", "Se 2.03 2.62 -2.05"]}, "heaped": {"shape": "three-dimensional", "raised_atoms": 1, "distances_between_neighbours_ang": [2.65, 2.65, 2.66, 2.92, 2.97, 3.0], "each_atom's_nearest_in_the_slab_ang": ["Se 2.55, Se 2.75, Se 2.78", "Se 2.55, Se 2.72, Se 2.75", "Se 2.54, Se 2.64, Se 2.68", "Se 3.91"], "heights_over_the_clean_slab's_highest_atom_but_H_ang": [1.88, 1.87, 1.76, 3.86], "largest_move_of_a_slab_atom_but_H_ang": 0.1, "bader_charge_e": 1.47, "atoms'_Hirshfeld_moments_muB": [4.5, 4.5, 4.4, -4.8], "moment_of_the_cell_muB": 8.0, "highest_filled_and_lowest_empty_level_on_the_mesh_from_the_vacuum_eV": [-3.79, -3.65], "binding_within_the_cluster_lifted_off_and_frozen_eV": 4.09, "binding_of_that_frozen_cluster_to_the_slab_eV": 2.3, "distance_to_its_periodic_image_ang": 10.2, "atoms_from_its_middle_ang": ["Mn -1.50 -0.84 -0.46", "Mn -0.08 1.71 -0.47", "Mn 1.50 -0.81 -0.58", "Mn 0.08 -0.05 1.52"], "nearest_slab_atoms_ang": ["Se -0.08 0.02 -2.39", "Se 3.29 0.04 -2.33", "Se 1.59 -2.86 -2.31", "Se 1.56 2.90 -2.28", "Se -1.74 2.89 -2.32", "Se -1.73 -2.86 -2.32", "Se -3.39 0.01 -2.32"]}}, "states_in_HSE06+D3(BJ)": {"flat": {"moment_of_the_cell_muB": -8.0, "highest_filled_and_lowest_empty_level_on_the_mesh_from_the_vacuum_eV": [-3.62, -3.31]}, "heaped": {"moment_of_the_cell_muB": 8.0, "highest_filled_and_lowest_empty_level_on_the_mesh_from_the_vacuum_eV": [-4.09, -3.42]}, "clean slab": {"band_edges_from_the_vacuum_on_a_3x3_mesh_through_Gamma_eV": [-5.72, -3.81]}, "D3's_part_of_heaped_less_flat_which_can_jump_with_coordination_eV": 0.13}, "lone_adatom": {"binding_against_the_free_atom_eV": {"r²SCAN+rVV10": 0.88, "HSE06+D3(BJ)": 0.8}, "in_r²SCAN+rVV10": {"each_atom's_nearest_in_the_slab_ang": ["Se 2.61, Se 2.61, Se 2.62"], "heights_over_the_clean_slab's_highest_atom_but_H_ang": [1.75], "largest_move_of_a_slab_atom_but_H_ang": 0.08, "bader_charge_e": 0.67, "atoms'_Hirshfeld_moments_muB": [5.2], "moment_of_the_cell_muB": 5.0, "highest_filled_and_lowest_empty_level_on_the_mesh_from_the_vacuum_eV": [-3.9, -3.72]}}, "free_atom's_unpaired_electrons": {"r²SCAN+rVV10": 5.0, "PBEsol": 5.0, "rev-vdW-DF2": 5.0, "HSE06+D3(BJ)": 5.0}, "clean_slab_in_r²SCAN+rVV10": {"band_edges_from_the_vacuum_on_a_3x3_mesh_through_Gamma_eV": [-5.58, -4.01]}, "other_runs": "Those of the lone adatom, the clean slab and the other references are in this pair's record of two atoms, and each smaller cluster's in its own.", "notes_on_the_results": {"doubts": ["With 2 and 3 Mn a reacted structure lies lower in r²SCAN+rVV10, so the intact ones that the energies use are only metastable."]}, "run_times": ["relaxations with a learned potential, and not DFT, 5 runs (52 atoms): 1 to 20 s each on one shared H100.", "search for a cluster's structures on the learned potential PET-MAD-S v1.6.0 (52 atoms): 220 s on 8 vCPUs (Intel Xeon).", "search for a cluster's structures on the learned potential PET-OMat-S v1.0.0 (52 atoms): 245 s on 8 vCPUs (AMD EPYC).", "r²SCAN+rVV10 points of a first look at a cluster, in the DFT code, 7 runs (52 atoms): 13 to 14 s each on one H100.", "r²SCAN+rVV10 points of a first look at a cluster (first steps chosen on PET-MAD-S v1.6.0, corrected to them), in the DFT code, 6 runs (52 atoms): 21 to 32 s each on one H100.", "r²SCAN+rVV10 points of a first look at a cluster (first steps chosen on PET-OMat-S v1.0.0, corrected to them), in the DFT code, 5 runs (52 atoms): 19 to 45 s each on one H100.", "r²SCAN+rVV10 points that relax a cluster (first steps chosen on PET-OMat-S v1.0.0, corrected to them), in the DFT code, 2 runs (52 atoms): 20 to 65 s each on one H100.", "r²SCAN+rVV10 points that relax a cluster, in the DFT code, 6 runs (52 atoms): 9 to 35 s each on one H100.", "r²SCAN+rVV10 points that relax a cluster, with the search for lower states (first steps chosen on PET-OMat-S v1.0.0, corrected to them), in the DFT code, 2 runs (52 atoms): 55 to 72 s each on one H100.", "r²SCAN+rVV10 points that relax a cluster, with the search for lower states, in the DFT code (52 atoms): 39 s on one H100.", "PBEsol points that relax a cluster, with the search for lower states (first steps chosen on PET-OMat-S v1.0.0, corrected to them), in the DFT code (52 atoms): 30 s on one H100.", "rev-vdW-DF2 points that relax a cluster, with the search for lower states (first steps chosen on PET-OMat-S v1.0.0, corrected to them), in the DFT code (52 atoms): 32 s on one H100.", "HSE06+D3(BJ) single point of a cluster on its slab, with the search for lower states, in the DFT code, 2 runs (52 atoms): 107 to 138 s each on one H100.", "r²SCAN+rVV10 single points of a cluster lifted off its slab, with the search for lower states, in the DFT code, 2 runs (4 atoms): 11 to 13 s each on one H100.", "PBEsol points that relax a cluster, with the search for lower states, in the DFT code (52 atoms): 28 s on one H100.", "rev-vdW-DF2 points that relax a cluster, with the search for lower states, in the DFT code (52 atoms): 28 s on one H100."]}